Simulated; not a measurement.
{"material": "P6₃/mmc Ta₃AlC₂(0001) on Fm-3m MnS(100)", "family": "metals on semiconductors and insulators", "design": {"substrate": "MnS", "film": "Ta3AlC2", "fit": 1}, "method": "One abrupt interface between two stoichiometric slabs in vacuum, at 0 K, with the film strained to the substrate. Indices are on the axes of each space group's standard setting. Each crystal was relaxed beforehand in r²SCAN+rVV10 in VASP. The learned potential PET-MAD ranked its faces and endings, and with D3 chose the arrangement, and but for magnetic metals and some other magnets set the film's thinning and inner displacements and each slab's far face, which DFT holds as they are. r²SCAN+rVV10 in our DFT code (PAW, 480 eV, dipole correction) relaxed up to 6 Å on each side of the interface, and the same atoms of each slab alone, for up to three pairs of endings. The values are those of the pair with the highest work of separation less the cost of its two cuts, which is the potential's less what the bare slabs gain in DFT. Band edges are those of the unstrained bulk crystals in HSE06, plus any spin–orbit shift from r²SCAN in VASP, lined up by the atoms' potentials in each slab's middle, and followed to the interface along any field there.", "check_against_measurements": {"summary": "The barriers were compared with published measurements on 249 pairs, whatever face was measured and with a pair's two barriers related by its measured gap, and were 0.45 eV off for electrons and 0.53 for holes (root mean square), with the largest misses on wide gaps. Their differences between two substrates under one metal beat predicting none, though for electrons only narrowly without the gaps of over 5 eV, but those between two metals on one substrate didn't: they were 0.44 eV off against 0.38, though 70% of those measured at 0.2 eV or more had the right sign. The works were compared with those of 62 pairs, mostly from liquid drops on ceramics or glass and then raised by 28% (the median by which the solid metals' calculated surface energies exceed their liquids' measured surface tensions), and were 0.76 J/m² too high on average, most of all on nitrides, SiC and diamond, and their differences were worse than predicting none (1.04 against 0.54 J/m²). The dipole is unchecked. Where two metals' barriers were calculated to differ by 0.65 eV or more, the measured difference was typically a third of that, so a ranking of metals is the calculation's, and may not hold in real contacts. The 25 electron barriers that were calculated at 0.6 eV or less, with 1.5 eV or more for holes, were 0.5 eV too low on average. About a fifth of the library was added after this comparison: most of its magnets, ordered alloys and semimetals, every crystal of over 24 atoms, and those with Pr, Nd or a noble gas. Eleven electron barriers with those metals, seven of them Cr's, were then 0.77 eV off, or 0.43 without Cr on BN, which was 2.2 eV too low. Three more were stopped unfinished.", "properties": {"electron barrier": {"bar": "missed, with an error in a change of substrate of 0.63 eV, against a bar of 0.40 and 1.31 for predicting no change", "least_change_taken_as_resolved": "0.65 eV"}, "hole barrier": {"bar": "missed, with an error in a change of substrate of 0.80 eV, against a bar of 0.40 and 1.71 for predicting no change", "least_change_taken_as_resolved": "0.8 eV"}}, "failed": {"a barrier's change between two metals on one substrate": "an error of 0.44 eV, against a bar of 0.40 and 0.38 for predicting no change", "work of separation": "an error in a change of 1.04 J/m², against a bar of 0.45 and 0.54 for predicting no change"}}, "known_limit": "Against measurements of liquid metals on crystals with a gap, this method's works of separation did worse than predicting no change. They are those of ideal, clean faces, and can be many times the measured ones, above all on diamond, SiC and nitrides. Our DFT code often warns that a k-mesh, which is shifted off Γ, lacks the crystal's symmetry. For 107 bulk crystals with that warning, the HSE06 gaps were within 0.1 eV of VASP's. Its effect on the slabs is untested.", "warnings": ["HSE06 can miss a magnet's gap by over 1 eV. It makes those of iron(III)'s and chromium(III)'s oxides too wide, and those of manganese(II)'s compounds too narrow.", "Nothing tests how far the two crystals would react in time, or whether this interface could be grown. Other faces, endings or oxygen contents can give very different values."], "caution": "Some of these results are doubtful; see the notes after them.", "substrate": {"formula": "MnS", "space_group": "Fm-3m", "lattice_lengths_A": [5.145, 5.145, 5.145], "face": "(100)", "cells_in_the_ending": 1, "outer_planes_before_relaxing": "Mn₂S₂, Mn₂S₂ at 2.6 Å", "on_the_relaxed_bare_face": "each element's outermost atom lies at a depth of 0.0 Å for S and 0.2 Å for Mn", "space_group_note": "The group is that without the spins. The cell was relaxed in a magnetic order of lower symmetry.", "hse06_gap_eV": 2.82, "r2scan_rvv10_gap_without_spin_orbit_coupling_eV": 1.64, "spin_orbit_coupling_included": false, "bare_ionisation_energy_eV": 5.32, "bare_electron_affinity_eV": 2.51}, "film": {"formula": "Ta3AlC2", "space_group": "P6_3/mmc", "lattice_lengths_A": [3.081, 3.081, 19.154], "face": "(0001)", "cells_in_the_ending": 1, "outer_planes_before_relaxing": "Ta, C at 1.3 Å, Ta at 2.6 Å", "on_the_relaxed_bare_face": "each element's outermost atom lies at a depth of 0.0 Å for Ta, 1.2 Å for C and 7.4 Å for Al", "note": "The lattice lengths are the unstrained crystal's, and the bare levels the strained film's.", "bare_work_function_eV": 5.06}, "fit": "10 cells of Ta₃AlC₂(0001) on 3 of MnS(100), with [5-4-10] along [01-3], in 79.4 Å² and 204 atoms; the film is strained by +0.2% and −3.6% in the plane and +1.5% along its normal", "values": {"electron_barrier_eV": 0.81, "hole_barrier_eV": 2.01, "work_of_separation_J_per_m2": 2.4, "shortest_distance_across_A": 2.55, "interface_dipole_eV": 1.74}, "standard_errors": {}, "definitions": {"electron_barrier_eV": "The substrate's conduction edge less the Fermi level.", "hole_barrier_eV": "The Fermi level less the substrate's valence edge.", "work_of_separation_J_per_m2": "The energy to part the interface into two relaxed slabs, with the film still strained.", "shortest_distance_across_A": "The shortest distance between an atom of the substrate and one of the film.", "interface_dipole_eV": "How far joining raises the film's levels against the substrate's, from where a common vacuum level puts them."}, "search": ["the learned potential PET-MAD, with D3's dispersion, relaxed 32 placings of 2 pairs of endings, and has a work of separation of 2.15 J/m² for this one", "MnS ends, before relaxing and in one cell of its face, in Mn₂S₂, Mn₂S₂ at 2.6 Å", "Ta₃AlC₂ ends, before relaxing and in one cell of its face, in Ta, C at 1.3 Å, Ta at 2.6 Å", "the potential has no spin, and was given Mg in place of Mn"], "other_endings": ["in the same DFT with Ta₃AlC₂ ending in Al, Ta at 2.2 Å, which ranks 1.23 J/m² behind: electron barrier 0.90 eV, hole barrier 1.92 eV, dipole +0.81 eV and work of separation 1.17 J/m², with a bare work function of 4.22 eV for Ta₃AlC₂ and Al–S nearest across (its joined cell's furthest atom, of S, moved 0.26 Å)"], "bonding": "shortest distance across 2.55 Å (Ta–S, the film's atom first); contacts within 1.17 times their covalent radii and 0.7 Å of both atoms' shortest: Ta–S 17.6 per nm² at 2.55–2.79 Å, Ta–Mn 20.1 per nm² at 2.77–3.26 Å", "magnetism": ["bulk MnS is antiferromagnetic, with 4.3 µB on Mn, which came lowest from 3 collinear starts in VASP's r²SCAN before it was relaxed, by 76 meV for each magnetic atom; longer and non-collinear orders weren't tried, and the real crystal's may differ", "in our DFT code's spheres, which differ from VASP's, its magnetic atoms nearest the interface have 3.8 to 4.0 µB on Mn, against 4.3 µB on Mn at the bare face; inside the slab they have 4.3 µB on Mn", "MnS's cells are counted as magnetic ones, and its slab's moments needn't cancel", "with spins started as in the bulk, the joined cell has 0.0 µB, and its parts 0.0"], "moments_of_the_structures_atoms_bohr_magnetons": [4.29, 0.03, -4.29, -0.03, 4.3, -0.01, -4.3, 0.01, 4.29, 0.0, -4.28, -0.0, 4.28, 0.0, -4.28, -0.0, 4.29, 0.0, -4.29, 0.0, 4.27, -0.01, -4.26, 0.01, 3.95, -0.02, -3.94, 0.01, 4.29, 0.03, -4.29, -0.03, 4.3, -0.01, -4.3, 0.01, 4.29, 0.0, -4.28, -0.0, 4.28, -0.0, -4.28, -0.0, 4.29, -0.0, -4.29, 0.0, 4.26, -0.01, -4.26, 0.01, 3.82, -0.04, -3.95, 0.02, 4.29, 0.03, -4.29, -0.03, 4.3, -0.01, -4.3, 0.01, 4.29, 0.0, -4.29, -0.0, 4.28, 0.0, -4.28, 0.0, 4.29, -0.0, -4.29, -0.0, 4.26, -0.01, -4.27, 0.01, 3.94, -0.01, -3.82, 0.04, 0.0, 0.0, -0.0, 0.0, -0.0, 0.0, 0.0, -0.0, -0.0, -0.0, -0.0, 0.02, 0.0, 0.0, 0.0, -0.0, 0.0, -0.0, 0.0, 0.0, 0.0, 0.01, -0.0, -0.1, 0.0, 0.0, 0.0, -0.0, -0.0, -0.0, -0.0, 0.0, -0.0, 0.0, 0.0, -0.02, -0.0, -0.0, -0.0, -0.0, 0.0, -0.0, -0.0, 0.0, 0.0, 0.0, 0.0, -0.02, -0.0, 0.0, 0.0, -0.0, -0.0, -0.0, -0.0, 0.0, -0.0, -0.0, -0.0, 0.01, 0.0, 0.0, -0.0, 0.0, 0.0, 0.0, -0.0, -0.01, 0.0, 0.0, 0.0, 0.05, -0.0, -0.0, -0.0, 0.0, -0.0, 0.0, -0.0, -0.0, -0.0, -0.01, 0.0, 0.1, -0.0, -0.0, -0.0, 0.0, 0.0, 0.0, 0.0, -0.0, 0.0, -0.0, -0.0, 0.02, 0.0, -0.0, -0.0, 0.0, 0.0, 0.0, 0.0, -0.0, 0.0, 0.0, 0.0, -0.01, -0.0, -0.0, 0.0, -0.0, -0.0, -0.0, 0.0, 0.01, -0.0, -0.0, -0.0, -0.05], "structure": {"cell_A": [[3.646, 7.261, 0.0], [-7.292, 7.261, 0.0], [0.0, 0.0, 50.4]], "symbols": "Mn S Mn S Mn S Mn S Mn S Mn S Mn S Mn S Mn S Mn S Mn S Mn S Mn S Mn S Mn S Mn S Mn S Mn S Mn S Mn S Mn S Mn S Mn S Mn S Mn S Mn S Mn S Mn S Mn S Mn S Mn S Mn S Mn S Mn S Mn S Mn S Mn S Mn S Mn S Mn S Mn S Mn S Al Ta C Ta C Ta Al Ta C Ta C Ta Al Ta C Ta C Ta Al Ta C Ta C Ta Al Ta C Ta C Ta Al Ta C Ta C Ta Al Ta C Ta C Ta Al Ta C Ta C Ta Al Ta C Ta C Ta Al Ta C Ta C Ta Al Ta C Ta C Ta Al Ta C Ta C Ta Al Ta C Ta C Ta Al Ta C Ta C Ta Al Ta C Ta C Ta Al Ta C Ta C Ta Al Ta C Ta C Ta Al Ta C Ta C Ta Al Ta C Ta C Ta Al Ta C Ta C Ta", "substrate_atoms": 84, "positions_from_the_learned_potential_A": [[-3.65, 10.83, 7.79], [-1.82, 12.64, 7.6], [-3.65, 14.46, 7.79], [-1.82, 9.01, 7.6], [-1.82, 12.64, 10.22], [-3.65, 14.46, 10.3], [-1.82, 9.02, 10.22], [-3.65, 10.83, 10.3], [-3.65, 14.46, 12.88], [-1.82, 9.01, 12.88], [-3.65, 10.83, 12.88], [-1.82, 12.64, 12.88], [-1.82, 9.03, 15.45], [-3.65, 10.84, 15.45], [-1.82, 12.66, 15.45], [-3.65, 14.48, 15.45], [-3.65, 10.86, 18.02], [-1.82, 12.68, 18.02], [-3.65, 14.49, 18.02], [-1.82, 9.05, 18.02], [-1.83, 12.68, 20.51], [-3.65, 14.49, 20.7], [-1.82, 9.05, 20.56], [-3.63, 10.87, 20.7], [-3.55, 7.34, 23.17], [-1.75, 9.1, 23.32], [-3.76, 10.76, 23.17], [-1.84, 12.69, 23.65], [-0.0, 3.57, 7.79], [1.82, 5.38, 7.6], [-0.0, 7.2, 7.79], [-5.47, 9.01, 7.6], [1.82, 5.38, 10.22], [-0.0, 7.2, 10.3], [-5.47, 9.02, 10.22], [-0.0, 3.57, 10.3], [0.0, 7.2, 12.88], [-5.47, 9.01, 12.88], [0.0, 3.57, 12.88], [1.82, 5.38, 12.88], [-5.47, 9.03, 15.45], [0.0, 3.58, 15.45], [1.82, 5.4, 15.45], [0.0, 7.21, 15.45], [0.0, 3.6, 18.02], [1.82, 5.41, 18.02], [-0.0, 7.23, 18.02], [-5.47, 9.05, 18.02], [1.83, 5.42, 20.56], [0.02, 7.24, 20.7], [-5.47, 9.04, 20.56], [-0.02, 3.58, 20.7], [3.63, 7.25, 23.19], [-5.52, 8.97, 23.32], [0.09, 3.71, 23.17], [1.89, 5.47, 23.32], [-0.0, 10.83, 7.79], [-1.82, 5.38, 7.6], [-3.65, 7.2, 7.79], [1.82, 9.01, 7.6], [-1.82, 5.38, 10.22], [-3.65, 7.2, 10.3], [1.82, 9.02, 10.22], [-0.0, 10.83, 10.3], [-3.65, 7.2, 12.88], [1.82, 9.01, 12.88], [0.0, 10.83, 12.88], [-1.82, 5.38, 12.88], [1.82, 9.03, 15.45], [-0.0, 10.84, 15.45], [-1.82, 5.4, 15.45], [-3.65, 7.21, 15.45], [-0.0, 10.86, 18.02], [-1.82, 5.41, 18.02], [-3.65, 7.23, 18.02], [1.82, 9.05, 18.02], [-1.83, 5.41, 20.56], [-3.66, 7.21, 20.7], [1.82, 9.05, 20.51], [-0.01, 10.86, 20.7], [-0.11, 7.13, 23.17], [1.81, 9.06, 23.65], [-0.02, 10.88, 23.19], [-1.88, 5.34, 23.32], [-2.63, 9.11, 42.8], [-2.13, 10.8, 40.58], [-3.82, 10.31, 39.31], [-2.59, 9.09, 37.98], [-2.1, 10.77, 36.66], [-3.78, 10.28, 35.36], [-2.55, 9.05, 33.12], [-3.78, 10.28, 30.88], [-2.1, 10.77, 29.6], [-2.6, 9.1, 28.26], [-3.82, 10.33, 26.93], [-2.14, 10.79, 25.53], [-3.36, 12.01, 42.8], [-2.86, 13.71, 40.58], [2.74, 5.95, 39.31], [-3.32, 11.99, 37.98], [-2.82, 13.68, 36.66], [2.78, 5.92, 35.36], [-3.28, 11.96, 33.12], [2.78, 5.92, 30.88], [-2.82, 13.67, 29.6], [-3.32, 11.99, 28.27], [2.73, 5.96, 26.94], [-2.83, 13.67, 25.82], [-4.81, 6.93, 42.8], [-4.32, 8.62, 40.58], [-6.01, 8.13, 39.31], [-4.78, 6.91, 37.98], [-4.28, 8.59, 36.66], [-5.97, 8.1, 35.36], [-4.74, 6.87, 33.12], [-5.97, 8.1, 30.88], [-4.29, 8.6, 29.59], [-4.77, 6.91, 28.27], [-6.02, 8.14, 26.95], [-4.37, 8.66, 25.71], [1.02, 5.48, 42.8], [1.51, 7.17, 40.58], [-0.17, 6.68, 39.31], [1.05, 5.46, 37.98], [1.55, 7.14, 36.66], [-0.14, 6.65, 35.36], [1.1, 5.42, 33.12], [-0.14, 6.64, 30.88], [1.55, 7.14, 29.6], [1.05, 5.47, 28.26], [-0.18, 6.7, 26.93], [1.51, 7.16, 25.53], [3.21, 7.66, 42.8], [0.05, 2.09, 40.58], [2.01, 8.85, 39.31], [3.24, 7.63, 37.98], [0.09, 2.06, 36.66], [2.05, 8.83, 35.36], [3.28, 7.6, 33.12], [2.05, 8.82, 30.88], [0.09, 2.06, 29.6], [3.24, 7.64, 28.27], [2.05, 8.82, 26.94], [0.07, 2.09, 25.54], [-5.54, 9.84, 42.8], [-5.05, 11.53, 40.58], [0.56, 3.77, 39.31], [-5.51, 9.81, 37.98], [-5.01, 11.5, 36.66], [0.59, 3.74, 35.36], [-5.47, 9.78, 33.12], [0.59, 3.74, 30.88], [-5.01, 11.5, 29.59], [-5.52, 9.82, 28.26], [0.53, 3.77, 26.93], [-5.09, 11.58, 25.71], [0.29, 8.38, 42.8], [0.78, 10.08, 40.58], [-0.9, 9.58, 39.31], [0.32, 8.36, 37.98], [0.82, 10.05, 36.66], [-0.87, 9.55, 35.36], [0.37, 8.33, 33.12], [-0.87, 9.55, 30.88], [0.83, 10.04, 29.6], [0.33, 8.35, 28.27], [-0.92, 9.59, 26.94], [0.82, 10.04, 25.82], [-1.17, 3.3, 42.8], [-0.68, 4.99, 40.58], [-2.36, 4.5, 39.31], [-1.13, 3.28, 37.98], [-0.64, 4.96, 36.66], [-2.33, 4.47, 35.36], [-1.09, 3.24, 33.12], [-2.32, 4.47, 30.88], [-0.64, 4.96, 29.59], [-1.13, 3.27, 28.27], [-2.37, 4.51, 26.94], [-0.73, 5.03, 25.71], [-0.44, 11.29, 42.8], [-3.59, 5.72, 40.58], [-1.63, 12.48, 39.31], [-0.4, 11.26, 37.98], [-3.55, 5.69, 36.66], [-1.6, 12.46, 35.36], [-0.36, 11.23, 33.12], [-1.6, 12.45, 30.88], [-3.55, 5.69, 29.6], [-0.41, 11.27, 28.27], [-1.59, 12.45, 26.94], [-3.58, 5.72, 25.53], [-1.9, 6.21, 42.8], [-1.41, 7.9, 40.58], [-3.09, 7.4, 39.31], [-1.86, 6.18, 37.98], [-1.37, 7.87, 36.66], [-3.05, 7.37, 35.36], [-1.82, 6.15, 33.12], [-3.05, 7.37, 30.88], [-1.37, 7.87, 29.59], [-1.87, 6.19, 28.26], [-3.12, 7.4, 26.93], [-1.45, 7.95, 25.71]], "relaxed_positions_A": [[-3.65, 10.83, 7.79], [-1.82, 12.64, 7.6], [-3.65, 14.46, 7.79], [-1.82, 9.01, 7.6], [-1.82, 12.64, 10.22], [-3.65, 14.46, 10.3], [-1.82, 9.02, 10.22], [-3.65, 10.83, 10.3], [-3.65, 14.46, 12.88], [-1.82, 9.01, 12.88], [-3.65, 10.83, 12.88], [-1.82, 12.64, 12.88], [-1.82, 9.03, 15.45], [-3.65, 10.84, 15.45], [-1.82, 12.66, 15.45], [-3.65, 14.48, 15.45], [-3.65, 10.86, 18.02], [-1.82, 12.68, 18.02], [-3.65, 14.49, 18.02], [-1.82, 9.05, 18.02], [-1.82, 12.67, 20.62], [-3.65, 14.48, 20.63], [-1.8, 9.02, 20.67], [-3.61, 10.84, 20.63], [-3.54, 7.41, 23.11], [-1.72, 9.12, 23.27], [-3.75, 10.8, 23.1], [-1.82, 12.68, 23.52], [-0.0, 3.57, 7.79], [1.82, 5.38, 7.6], [-0.0, 7.2, 7.79], [-5.47, 9.01, 7.6], [1.82, 5.38, 10.22], [-0.0, 7.2, 10.3], [-5.47, 9.02, 10.22], [-0.0, 3.57, 10.3], [0.0, 7.2, 12.88], [-5.47, 9.01, 12.88], [0.0, 3.57, 12.88], [1.82, 5.38, 12.88], [-5.47, 9.03, 15.45], [0.0, 3.58, 15.45], [1.82, 5.4, 15.45], [0.0, 7.21, 15.45], [0.0, 3.6, 18.02], [1.82, 5.41, 18.02], [0.0, 7.23, 18.02], [-5.47, 9.05, 18.02], [1.84, 5.39, 20.67], [0.03, 7.21, 20.63], [-5.45, 9.01, 20.67], [0.01, 3.56, 20.63], [3.64, 7.29, 23.12], [-5.54, 9.0, 23.27], [0.11, 3.78, 23.11], [1.92, 5.49, 23.27], [-0.0, 10.83, 7.79], [-1.82, 5.38, 7.6], [-3.65, 7.2, 7.79], [1.82, 9.01, 7.6], [-1.82, 5.38, 10.22], [-3.65, 7.2, 10.3], [1.82, 9.02, 10.22], [-0.0, 10.83, 10.3], [-3.65, 7.2, 12.88], [1.82, 9.01, 12.88], [0.0, 10.83, 12.88], [-1.82, 5.38, 12.88], [1.82, 9.03, 15.45], [0.0, 10.84, 15.45], [-1.82, 5.4, 15.45], [-3.65, 7.21, 15.45], [0.0, 10.86, 18.02], [-1.82, 5.41, 18.02], [-3.65, 7.23, 18.02], [1.82, 9.05, 18.02], [-1.81, 5.38, 20.67], [-3.64, 7.19, 20.63], [1.82, 9.04, 20.62], [0.0, 10.85, 20.63], [-0.1, 7.17, 23.1], [1.82, 9.05, 23.52], [-0.01, 10.92, 23.12], [-1.9, 5.37, 23.27], [-2.65, 9.13, 42.67], [-2.16, 10.82, 40.45], [-3.85, 10.33, 39.18], [-2.62, 9.11, 37.85], [-2.12, 10.8, 36.53], [-3.81, 10.3, 35.24], [-2.58, 9.08, 32.99], [-3.81, 10.3, 30.75], [-2.12, 10.79, 29.47], [-2.6, 9.1, 28.14], [-3.83, 10.34, 26.82], [-2.16, 10.8, 25.46], [-3.38, 12.04, 42.67], [-2.89, 13.73, 40.45], [2.72, 5.97, 39.18], [-3.35, 12.01, 37.85], [-2.85, 13.7, 36.53], [2.75, 5.94, 35.24], [-3.3, 11.98, 32.99], [2.75, 5.94, 30.75], [-2.84, 13.69, 29.47], [-3.34, 12.0, 28.14], [2.72, 5.96, 26.8], [-2.85, 13.69, 25.62], [-4.84, 6.95, 42.67], [-4.35, 8.65, 40.45], [-6.03, 8.15, 39.18], [-4.81, 6.93, 37.85], [-4.31, 8.62, 36.53], [-6.0, 8.12, 35.24], [-4.76, 6.9, 32.99], [-6.0, 8.12, 30.75], [-4.3, 8.61, 29.47], [-4.79, 6.93, 28.14], [-6.03, 8.15, 26.8], [-4.35, 8.67, 25.56], [0.99, 5.5, 42.67], [1.49, 7.19, 40.45], [-0.2, 6.7, 39.18], [1.03, 5.48, 37.85], [1.52, 7.16, 36.53], [-0.16, 6.67, 35.24], [1.07, 5.44, 32.99], [-0.16, 6.67, 30.75], [1.53, 7.16, 29.47], [1.05, 5.47, 28.14], [-0.18, 6.7, 26.82], [1.49, 7.17, 25.46], [3.18, 7.68, 42.67], [0.03, 2.11, 40.45], [1.99, 8.88, 39.18], [3.22, 7.66, 37.85], [0.07, 2.08, 36.53], [2.02, 8.85, 35.24], [3.26, 7.62, 32.99], [2.02, 8.85, 30.75], [0.07, 2.08, 29.47], [3.23, 7.64, 28.16], [2.03, 8.84, 26.82], [0.06, 2.11, 25.46], [-5.57, 9.86, 42.67], [-5.08, 11.55, 40.45], [0.53, 3.79, 39.18], [-5.53, 9.84, 37.85], [-5.04, 11.52, 36.53], [0.57, 3.77, 35.24], [-5.49, 9.8, 32.99], [0.57, 3.76, 30.75], [-5.03, 11.51, 29.47], [-5.53, 9.82, 28.14], [0.52, 3.78, 26.82], [-5.1, 11.55, 25.56], [0.26, 8.41, 42.67], [0.76, 10.1, 40.45], [-0.93, 9.6, 39.18], [0.3, 8.38, 37.85], [0.8, 10.07, 36.53], [-0.89, 9.57, 35.24], [0.34, 8.35, 32.99], [-0.89, 9.57, 30.75], [0.81, 10.06, 29.47], [0.3, 8.37, 28.14], [-0.93, 9.59, 26.8], [0.79, 10.06, 25.62], [-1.19, 3.32, 42.67], [-0.7, 5.02, 40.45], [-2.39, 4.52, 39.18], [-1.16, 3.3, 37.85], [-0.66, 4.99, 36.53], [-2.35, 4.49, 35.24], [-1.12, 3.27, 32.99], [-2.35, 4.49, 30.75], [-0.65, 4.98, 29.47], [-1.14, 3.3, 28.14], [-2.38, 4.52, 26.8], [-0.7, 5.04, 25.56], [-0.47, 11.31, 42.67], [-3.62, 5.74, 40.45], [-1.66, 12.51, 39.18], [-0.43, 11.29, 37.85], [-3.58, 5.71, 36.53], [-1.62, 12.48, 35.24], [-0.39, 11.25, 32.99], [-1.62, 12.48, 30.75], [-3.57, 5.71, 29.47], [-0.42, 11.27, 28.16], [-1.62, 12.47, 26.82], [-3.59, 5.74, 25.46], [-1.92, 6.23, 42.67], [-1.43, 7.92, 40.45], [-3.12, 7.42, 39.18], [-1.89, 6.21, 37.85], [-1.39, 7.89, 36.53], [-3.08, 7.4, 35.24], [-1.85, 6.17, 32.99], [-3.08, 7.39, 30.75], [-1.38, 7.88, 29.47], [-1.88, 6.19, 28.14], [-3.13, 7.41, 26.82], [-1.45, 7.92, 25.56]], "largest_force_eV_per_A": 0.184}, "notes_on_the_results": {"warnings": ["Relaxation hadn't settled in the joined cell (0.18 eV/Å)."]}, "run_times": ["structure search with the learned potential PET-MAD and D3 (204 atoms): 272 s on 16 vCPUs (AMD EPYC).", "r²SCAN+rVV10 potentials and edges of a bulk crystal in our DFT code (4 atoms): 8 s on 16 vCPUs (AMD EPYC).", "HSE06 band edges of a bulk crystal in our DFT code (4 atoms): 10 s on 16 vCPUs (Intel Xeon).", "r²SCAN+rVV10 relaxation of a slab in our DFT code, 2 runs (204 atoms): 5,789 to 8,594 s each on 16 vCPUs (Intel Xeon).", "r²SCAN+rVV10 relaxation of a slab in our DFT code, 7 runs (84 to 204 atoms): 128 to 4,284 s each on 16 vCPUs (Intel Xeon).", "r²SCAN+rVV10 single point of a slab in our DFT code (204 atoms): 5,812 s on 60 vCPUs (Intel Xeon).", "r²SCAN+rVV10 single point of a slab in our DFT code, 3 runs (84 to 120 atoms): 86 to 115 s each on 16 vCPUs (AMD EPYC, Intel Xeon).", "r²SCAN+rVV10 single point of a slab in our DFT code (204 atoms): 757 s on 60 vCPUs (AMD EPYC)."]}